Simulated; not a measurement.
{"material": "Fm-3m Mg₂Ge(110) on F-43m NbRuSb(110)", "family": "junctions of semiconductors and insulators", "design": {"substrate": "NbRuSb", "film": "Mg2Ge", "fit": 1}, "method": "One abrupt interface between two stoichiometric slabs in vacuum, at 0 K, with the film strained to the substrate. Indices are on the axes of each space group's standard setting. Each crystal was relaxed beforehand in r²SCAN+rVV10 in VASP. The learned potential PET-MAD ranked its faces and endings, and with D3 chose the arrangement, and but for magnetic metals and some other magnets set the film's thinning and inner displacements and each slab's far face, which DFT holds as they are. r²SCAN+rVV10 in our DFT code (PAW, 480 eV, dipole correction) relaxed up to 6 Å on each side of the interface, and the same atoms of each slab alone, for up to three pairs of endings. The values are those of the pair with the highest work of separation less the cost of its two cuts, which is the potential's less what the bare slabs gain in DFT. Band edges are those of the unstrained bulk crystals in HSE06, plus any spin–orbit shift from r²SCAN in VASP, lined up by the atoms' potentials in each slab's middle, and followed to the interface along any field there.", "check_against_measurements": {"summary": "The valence offsets were compared with published measurements on 103 pairs, whatever face was measured, and the conduction offsets on 40, many of them derived from measured gaps. They were 0.91 and 0.93 eV off (root mean square). Half of the valence offsets were within 0.38 eV, but 19 missed by over 1 eV, and the worst by 3.9 eV. Sorted afterwards, those with a face that is said to be made neutral by a partly filled plane, or with a warning of a field, did no better than predicting no change, and those with a gap of over 6 eV were about 1.2 eV off. The work and the dipole are unchecked. About a fifth of the library was added after this comparison: most of its magnets, ordered alloys and semimetals, every crystal of over 24 atoms, and those with Pr, Nd or a noble gas.", "properties": {"valence offset": {"bar": "missed, with a mean error in a change of 0.92 eV, against a bar of 0.35 and 1.76 for predicting no change", "least_change_taken_as_resolved": "0.95 eV"}, "conduction offset": {"bar": "missed, with a mean error in a change of 0.70 eV, against a bar of 0.35 and 1.42 for predicting no change", "least_change_taken_as_resolved": "0.95 eV"}}}, "known_limit": "Our DFT code often warns that a k-mesh, which is shifted off Γ, lacks the crystal's symmetry. For 107 bulk crystals with that warning, the HSE06 gaps were within 0.1 eV of VASP's. Its effect on the slabs is untested.", "warnings": ["Nothing tests how far the two crystals would react in time, or whether this interface could be grown. Other faces, endings or oxygen contents can give very different values."], "caution": "Some of these results are doubtful; see the notes after them.", "substrate": {"formula": "NbRuSb", "space_group": "F-43m", "lattice_lengths_A": [6.15, 6.15, 6.15], "face": "(110)", "cells_in_the_ending": 1, "outer_planes_before_relaxing": "NbRuSb, NbRuSb at 2.2 Å", "on_the_relaxed_bare_face": "each element's outermost atom lies at a depth of 0.0 Å for Sb, 0.4 Å for Ru and 0.4 Å for Nb", "hse06_gap_eV": 0.99, "r2scan_rvv10_gap_without_spin_orbit_coupling_eV": 0.56, "spin_orbit_coupling_included": true, "bare_ionisation_energy_eV": 4.67, "bare_electron_affinity_eV": 3.68}, "film": {"formula": "Mg2Ge", "space_group": "Fm-3m", "lattice_lengths_A": [6.343, 6.343, 6.343], "face": "(110)", "cells_in_the_ending": 1, "outer_planes_before_relaxing": "Mg₂Ge, Mg₂Ge at 2.2 Å", "on_the_relaxed_bare_face": "each element's outermost atom lies at a depth of 0.0 Å for Ge and 0.1 Å for Mg", "note": "The lattice lengths are the unstrained crystal's, and the bare levels the strained film's.", "hse06_gap_eV": 0.42, "r2scan_rvv10_gap_without_spin_orbit_coupling_eV": 0.39, "spin_orbit_coupling_included": true, "bare_ionisation_energy_eV": 4.02, "bare_electron_affinity_eV": 3.6}, "fit": "1 cell of Mg₂Ge(110) on 1 of NbRuSb(110), with [1-10] along [1-10], in 26.7 Å² and 63 atoms; the film is strained by −3.0% and −3.0% in the plane and +1.5% along its normal", "values": {"valence_offset_eV": 0.31, "conduction_offset_eV": -0.26, "work_of_separation_J_per_m2": 2.53, "shortest_distance_across_A": 2.67, "interface_dipole_eV": -0.34, "alignment": "straddling (type I), with the lower conduction edge in Mg₂Ge and the higher valence edge in Mg₂Ge"}, "standard_errors": {}, "definitions": {"valence_offset_eV": "The film's valence edge less the substrate's.", "conduction_offset_eV": "The film's conduction edge less the substrate's.", "work_of_separation_J_per_m2": "The energy to part the interface into two relaxed slabs, with the film still strained.", "shortest_distance_across_A": "The shortest distance between an atom of the substrate and one of the film.", "interface_dipole_eV": "How far joining raises the film's levels against the substrate's, from where a common vacuum level puts them."}, "search": ["the learned potential PET-MAD, with D3's dispersion, relaxed 32 placings, and has a work of separation of 2.57 J/m² for this one", "NbRuSb ends, before relaxing and in one cell of its face, in NbRuSb, NbRuSb at 2.2 Å", "Mg₂Ge ends, before relaxing and in one cell of its face, in Mg₂Ge, Mg₂Ge at 2.2 Å"], "other_endings": [], "bonding": "shortest distance across 2.67 Å (Mg–Ru, the film's atom first); contacts within 1.17 times their covalent radii and 0.7 Å of both atoms' shortest: Mg–Ru 7.5 per nm² at 2.67–2.75 Å, Ge–Nb 3.7 per nm² at 2.69 Å, Ge–Sb 3.7 per nm² at 2.86 Å, Mg–Sb 7.5 per nm² at 3.08 Å, Mg–Nb 7.5 per nm² at 3.13 Å", "structure": {"cell_A": [[4.349, 0.0, 0.0], [0.0, 6.15, 0.0], [0.0, 0.0, 60.48]], "symbols": "Nb Ru Sb Nb Ru Sb Nb Ru Sb Nb Ru Sb Nb Ru Sb Nb Ru Sb Nb Ru Sb Nb Ru Sb Nb Ru Sb Nb Ru Sb Nb Ru Sb Mg Mg Ge Mg Mg Ge Mg Mg Ge Mg Mg Ge Mg Mg Ge Mg Mg Ge Mg Mg Ge Mg Mg Ge Mg Mg Ge Mg Mg Ge", "substrate_atoms": 33, "positions_from_the_learned_potential_A": [[4.35, 0.06, 8.2], [2.18, 1.54, 8.23], [4.35, 3.19, 7.92], [2.17, 3.06, 10.17], [0.0, 4.67, 10.23], [2.17, 6.14, 10.3], [0.0, 0.01, 12.43], [2.17, 1.54, 12.43], [4.35, 3.08, 12.39], [2.17, 3.07, 14.58], [0.0, 4.61, 14.58], [2.17, 0.0, 14.58], [0.0, 0.0, 16.76], [2.17, 1.54, 16.76], [0.0, 3.07, 16.76], [2.17, 3.07, 18.93], [0.0, 4.61, 18.93], [2.17, 0.0, 18.93], [0.0, 0.0, 21.1], [2.17, 1.54, 21.1], [0.0, 3.07, 21.1], [2.17, 3.07, 23.28], [0.0, 4.61, 23.28], [2.17, 0.0, 23.28], [0.0, 6.15, 25.44], [2.17, 1.54, 25.43], [4.35, 3.07, 25.44], [2.17, 3.09, 27.6], [4.35, 4.62, 27.62], [2.17, 6.14, 27.6], [4.35, 0.08, 29.76], [2.17, 1.54, 29.7], [4.35, 3.06, 29.78], [4.34, 0.32, 52.46], [4.34, 3.22, 52.46], [2.17, 1.77, 52.56], [2.17, 3.27, 50.27], [2.17, 0.27, 50.27], [4.34, 4.85, 50.28], [4.34, 0.22, 47.97], [4.34, 3.32, 47.96], [2.16, 1.77, 47.96], [2.17, 3.3, 45.69], [2.16, 0.25, 45.69], [4.34, 4.85, 45.69], [4.34, 0.22, 43.41], [4.34, 3.32, 43.41], [2.16, 1.77, 43.41], [2.17, 3.3, 41.14], [2.16, 0.25, 41.14], [4.34, 4.85, 41.14], [4.34, 0.22, 38.86], [4.34, 3.32, 38.86], [2.16, 1.77, 38.86], [2.17, 3.3, 36.59], [2.17, 0.25, 36.6], [4.34, 4.85, 36.58], [4.34, 0.26, 34.37], [4.34, 3.34, 34.31], [2.17, 1.78, 34.32], [2.17, 3.2, 31.94], [2.17, 0.25, 32.05], [4.34, 4.86, 32.07]], "relaxed_positions_A": [[4.35, 0.06, 8.2], [2.18, 1.54, 8.23], [4.35, 3.19, 7.92], [2.17, 3.06, 10.17], [0.0, 4.67, 10.23], [2.17, 6.14, 10.3], [0.0, 0.01, 12.43], [2.17, 1.54, 12.43], [4.35, 3.08, 12.39], [2.17, 3.07, 14.58], [0.0, 4.61, 14.58], [2.17, 0.0, 14.58], [0.0, 0.0, 16.76], [2.17, 1.54, 16.76], [0.0, 3.07, 16.76], [2.17, 3.07, 18.93], [0.0, 4.61, 18.93], [2.17, 0.0, 18.93], [0.0, 0.0, 21.1], [2.17, 1.54, 21.1], [0.0, 3.07, 21.1], [2.17, 3.07, 23.28], [0.0, 4.61, 23.28], [2.17, 0.0, 23.28], [-0.0, 6.16, 25.45], [2.17, 1.55, 25.44], [4.35, 3.08, 25.45], [2.17, 3.11, 27.62], [4.35, 4.63, 27.64], [2.17, 6.15, 27.61], [4.35, 0.1, 29.77], [2.17, 1.55, 29.71], [4.35, 3.07, 29.77], [4.35, 0.27, 52.5], [4.35, 3.17, 52.5], [2.17, 1.72, 52.6], [2.17, 3.22, 50.31], [2.17, 0.22, 50.31], [4.34, 4.79, 50.32], [4.35, 0.17, 48.0], [4.34, 3.27, 48.0], [2.17, 1.72, 48.0], [2.17, 3.24, 45.73], [2.17, 0.19, 45.73], [4.34, 4.79, 45.73], [4.35, 0.17, 43.45], [4.34, 3.27, 43.45], [2.17, 1.72, 43.45], [2.17, 3.24, 41.18], [2.17, 0.19, 41.17], [4.34, 4.79, 41.18], [4.35, 0.17, 38.9], [4.34, 3.27, 38.9], [2.17, 1.72, 38.9], [2.17, 3.23, 36.61], [2.17, 0.2, 36.62], [4.34, 4.79, 36.61], [4.34, 0.2, 34.38], [4.34, 3.28, 34.31], [2.17, 1.72, 34.34], [2.17, 3.15, 31.96], [2.17, 0.2, 32.01], [4.35, 4.81, 32.04]], "largest_force_eV_per_A": 0.01}, "notes_on_the_results": {"warnings": ["Alone, the slab of NbRuSb has states deep in its gap, as a face that isn't fully reconstructed does. Its bare levels, the dipole and the work may therefore be far from a real surface's, and so may the line-up where the crystals hardly bond."]}, "run_times": ["structure search with the learned potential PET-MAD and D3 (63 atoms): 115 s on 16 vCPUs (AMD EPYC).", "r²SCAN+rVV10 potentials and edges of a bulk crystal in our DFT code, 2 runs (3 atoms): 4 to 7 s each on 16 vCPUs (AMD EPYC, Intel Xeon).", "HSE06 band edges of a bulk crystal in our DFT code, 2 runs (3 atoms): 9 s each on 16 vCPUs (AMD EPYC).", "r²SCAN+rVV10 relaxation of a slab in our DFT code, 3 runs (30 to 63 atoms): 36 to 215 s each on 16 vCPUs (Intel Xeon).", "r²SCAN+rVV10 single point of a slab in our DFT code, 3 runs (30 to 63 atoms): 32 to 89 s each on 16 vCPUs (Intel Xeon)."]}